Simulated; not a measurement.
{"series": "Adsorption of EtSH on β-Si₃N₄(0001)", "what_changes": "how the surface is ended", "about": "These values are gathered from the members' own records, and the series may have further members that aren't given here. A pair of members is compared in the methods that have both. The methods disagree on it if two put it in opposite orders, each by more than any stated margin, and it's otherwise too close to tell if one is within that margin. Signs are counted likewise. A percentage is null where the mean size is within the margin. Agreement between methods doesn't show that they're right.", "quantities": [{"quantity": "adsorption energy, in eV", "methods_and_checks": ["Plane-wave PAW DFT, with one adsorbate in a periodic slab's cell. A learned potential proposed the poses, r²SCAN+rVV10 relaxed the best, and the other functionals took its lowest structure, which they relaxed again on metals and left as it was elsewhere, so another form may be lower in them. Each value is for the lowest structure found in which the adsorbate stays whole, counted from the clean slab and the free adsorbate, and is negative for binding. A member that reacted in every start, or in effect in its lowest structure, is missing. Reactions weren't searched for and no barrier was calculated, so a member with no remark on a lower product may be only metastable too. Members can also differ in their cell, as each one's coverage shows, and unlike surfaces in their slab's thickness and in how fully they're ended."], "members": [{"member": "bare β-Si₃N₄(0001)", "note": "0.7 per nm²; S bonded to the surface's Si at 2.28 Å; counted from a metastable form of the clean slab; the search also met a lower product of a reaction, at -3.31 eV in r²SCAN+rVV10; its class is unchecked against measurements", "r²SCAN+rVV10": -1.96, "rev-vdW-DF2": -1.82, "RPBE-D3": -1.76, "HSE06-D3": -2.07, "ωB97M-V": -1.93}, {"member": "β-Si₃N₄(0001) with 6.0 Cl and 6.0 NH per nm²", "note": "0.7 per nm²; no bond to the surface; its class is unchecked against measurements", "r²SCAN+rVV10": -0.28, "rev-vdW-DF2": -0.26, "RPBE-D3": -0.28, "HSE06-D3": -0.33, "ωB97M-V": -0.31}, {"member": "β-Si₃N₄(0001) with 6.0 F and 6.0 NH per nm²", "note": "0.7 per nm²; hydrogen-bonded; its class is unchecked against measurements", "r²SCAN+rVV10": -0.47, "rev-vdW-DF2": -0.4, "RPBE-D3": -0.43, "HSE06-D3": -0.5, "ωB97M-V": -0.48}, {"member": "β-Si₃N₄(0001) with 6.0 Si–H and 6.0 NH per nm²", "note": "0.7 per nm²; hydrogen-bonded; its class is unchecked against measurements", "r²SCAN+rVV10": -0.45, "rev-vdW-DF2": -0.42, "RPBE-D3": -0.48, "HSE06-D3": -0.53, "ωB97M-V": -0.49}, {"member": "β-Si₃N₄(0001) with 6.0 NH₂ and 6.0 NH per nm²", "note": "0.7 per nm²; no bond to the surface; its class is unchecked against measurements", "r²SCAN+rVV10": -0.43, "rev-vdW-DF2": -0.38, "RPBE-D3": -0.43, "HSE06-D3": -0.46, "ωB97M-V": -0.45}, {"member": "β-Si₃N₄(0001) with 6.0 OH and 6.0 NH per nm²", "note": "0.7 per nm²; hydrogen-bonded; counted from a metastable form of the clean slab; its class is unchecked against measurements", "r²SCAN+rVV10": -0.54, "rev-vdW-DF2": -0.46, "RPBE-D3": -0.48, "HSE06-D3": -0.55, "ωB97M-V": -0.56}], "agreement": {"margin": 0.05, "all methods": {"on_each_member's_sign": {"agree": 6, "disagree": 0}, "on_each_pair's_order": {"agree": 9, "disagree": 0, "too_close_to_tell": 6}}, "rev-vdW-DF2 against r²SCAN+rVV10": {"on_each_member's_sign": {"agree": 6, "disagree": 0}, "on_each_pair's_order": {"agree": 11, "disagree": 0, "too_close_to_tell": 4}, "mean_difference": 0.065, "mean_absolute_difference_as_percent_of_the_mean_size": 9.4, "mean_absolute_difference_in_changes_between_members_as_percent_of_their_mean_size": 8.8}, "RPBE-D3 against r²SCAN+rVV10": {"on_each_member's_sign": {"agree": 6, "disagree": 0}, "on_each_pair's_order": {"agree": 9, "disagree": 0, "too_close_to_tell": 6}, "mean_difference": 0.045, "mean_absolute_difference_as_percent_of_the_mean_size": 8.0, "mean_absolute_difference_in_changes_between_members_as_percent_of_their_mean_size": 15.7}, "HSE06-D3 against r²SCAN+rVV10": {"on_each_member's_sign": {"agree": 6, "disagree": 0}, "on_each_pair's_order": {"agree": 10, "disagree": 0, "too_close_to_tell": 5}, "mean_difference": -0.0517, "mean_absolute_difference_as_percent_of_the_mean_size": 7.5, "mean_absolute_difference_in_changes_between_members_as_percent_of_their_mean_size": 7.7}, "ωB97M-V against r²SCAN+rVV10": {"on_each_member's_sign": {"agree": 6, "disagree": 0}, "on_each_pair's_order": {"agree": 12, "disagree": 0, "too_close_to_tell": 3}, "mean_difference": -0.015, "mean_absolute_difference_as_percent_of_the_mean_size": 3.6, "mean_absolute_difference_in_changes_between_members_as_percent_of_their_mean_size": 4.7}}}]}